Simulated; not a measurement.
{"formula": "Zr5Mn4Cu", "space_group": "P4/mmm", "property": "magnetic ground state among collinear orders", "method": {"name": "r²SCAN", "program": "dft", "known_error": "On metals of V to Ni other than oxides and halides in our tests, it told rightly whether a magnet has a net moment or is an antiferromagnet in 82 of 96, made strong magnets' net moments 14% too large on average, and gave moments to 13 of 22 that have no magnetic order. Its competing phases and elements may have used any of our builds. Put on one zero, their energies agreed within 0.13 meV per atom in nine of ten, but about one magnetic run in fifty ended in another state."}, "notes": ["The moments are spins alone, and a site's is that within a sphere whose radius is about 0.4 of its atom's shortest bond.", "A label such as Zr2 counts that element's sites, in the structure's order.", "Plain r²SCAN's moments in the antiferromagnetic metals that we tested were about right where the measured ones are large, but 1 to 2 μB too high where those are about 2 μB or less. Plain r²SCAN also gives moments, small or large, to many metals that have no magnetic order.", "r²SCAN's large moments on Mn made several metals' volumes over 5% too large in our tests."], "caution": "Some of these results are doubtful; see the notes after them.", "values": {"magnetic_order": "antiferromagnetic", "kind_of_order_is_decided_in_this_method": true, "net_moment_μB_per_formula_unit": 0.0, "site_moments_μB": {"Zr2": [0.68, -0.68], "Zr3": [0.46, -0.46], "Mn1": [3.7, -3.7], "Mn2": [3.69, -3.69]}, "list_of_orders": [{"order": "parallel spins on Mn1 and Mn2 with Zr1 and Zr2 opposed", "energy_meV_per_magnetic_atom": 0}, {"order": "the ground state's order (spins opposed in none of the Mn1–Mn1 pairs at 3.18 Å, all at 3.79 Å, none of the Mn1–Mn2 pairs at 3.82 Å and none of the Mn2–Mn2 pairs at 7.14 Å)", "energy_meV_per_magnetic_atom": 4.2}, {"order": "spins opposed in none of the Mn1–Mn1 pairs at 3.18 Å, none at 3.79 Å, none of the Mn1–Mn2 pairs at 3.82 Å and all of the Mn2–Mn2 pairs at 7.14 Å", "energy_meV_per_magnetic_atom": 12.5}, {"order": "spins opposed in all of the Mn1–Mn1 pairs at 3.18 Å, all at 3.79 Å, all of the Mn1–Mn2 pairs at 3.82 Å and all of the Mn2–Mn2 pairs at 7.14 Å", "energy_meV_per_magnetic_atom": 314}]}, "structure": {"cell": {"a": 3.144, "c": 18.923}, "sites": [["Zr", "1a", 0, 0, 0], ["Zr", "2g", 0, 0, 0.206], ["Zr", "2g", 0, 0, 0.4073], ["Mn", "2h", 0.5, 0.5, 0.1011], ["Mn", "2h", 0.5, 0.5, 0.3085], ["Cu", "1d", 0.5, 0.5, 0.5]], "relaxed_in": "r²SCAN", "starting_structure": "a guess, made by putting other elements into a known structure and scaling its cell"}, "ground_state": {"method": "r²SCAN", "program": "dft", "energy_above_hull_meV_per_atom": 103}, "notes_on_the_results": {"notes": ["By their coarse meshes of k-points, the list's energies can be several meV off.", "The crystal's relaxation moved far from the starting structure.", "Spins are parallel out to 3.14 Å, and opposed in all of the Mn1–Mn1 pairs at 3.82 Å and in none of the Mn1–Mn2 pairs at 3.93 Å.", "This is the lowest state found from 32 collinear starts. The list's distances and energies, per Mn, are from rougher runs with fewer k-points, on the structure relaxed from parallel spins. With the two compared states relaxed and with the full k-points, this state lies 4.4 meV per Mn below the state whose large Mn spins are parallel. The list leaves out further states, from +16.0 up."]}}